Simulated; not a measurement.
{"material": "Pm-3m ScAl₃(110) on I-42d CuGaTe₂(110)", "family": "metals on semiconductors and insulators", "design": {"substrate": "CuGaTe2", "film": "ScAl3", "fit": 1}, "method": "One abrupt interface between two stoichiometric slabs in vacuum, at 0 K, with the film strained to the substrate. Indices are on the axes of each space group's standard setting. Each crystal was relaxed beforehand in r²SCAN+rVV10 in VASP. The learned potential PET-MAD ranked its faces and endings, and with D3 chose the arrangement, and but for magnetic metals and some other magnets set the film's thinning and inner displacements and each slab's far face, which DFT holds as they are. r²SCAN+rVV10 in our DFT code (PAW, 480 eV, dipole correction) relaxed up to 6 Å on each side of the interface, and the same atoms of each slab alone, for up to three pairs of endings. The values are those of the pair with the highest work of separation less the cost of its two cuts, which is the potential's less what the bare slabs gain in DFT. Band edges are those of the unstrained bulk crystals in HSE06, plus any spin–orbit shift from r²SCAN in VASP, lined up by the atoms' potentials in each slab's middle, and followed to the interface along any field there.", "check_against_measurements": {"summary": "The barriers were compared with published measurements on 249 pairs, whatever face was measured and with a pair's two barriers related by its measured gap, and were 0.45 eV off for electrons and 0.53 for holes (root mean square), with the largest misses on wide gaps. Their differences between two substrates under one metal beat predicting none, though for electrons only narrowly without the gaps of over 5 eV, but those between two metals on one substrate didn't: they were 0.44 eV off against 0.38, though 70% of those measured at 0.2 eV or more had the right sign. The works were compared with those of 62 pairs, mostly from liquid drops on ceramics or glass and then raised by 28% (the median by which the solid metals' calculated surface energies exceed their liquids' measured surface tensions), and were 0.76 J/m² too high on average, most of all on nitrides, SiC and diamond, and their differences were worse than predicting none (1.04 against 0.54 J/m²). The dipole is unchecked. Where two metals' barriers were calculated to differ by 0.65 eV or more, the measured difference was typically a third of that, so a ranking of metals is the calculation's, and may not hold in real contacts. The 25 electron barriers that were calculated at 0.6 eV or less, with 1.5 eV or more for holes, were 0.5 eV too low on average. About a fifth of the library was added after this comparison: most of its magnets, ordered alloys and semimetals, every crystal of over 24 atoms, and those with Pr, Nd or a noble gas. Eleven electron barriers with those metals, seven of them Cr's, were then 0.77 eV off, or 0.43 without Cr on BN, which was 2.2 eV too low. Three more were stopped unfinished.", "properties": {"electron barrier": {"bar": "missed, with an error in a change of substrate of 0.63 eV, against a bar of 0.40 and 1.31 for predicting no change", "least_change_taken_as_resolved": "0.65 eV"}, "hole barrier": {"bar": "missed, with an error in a change of substrate of 0.80 eV, against a bar of 0.40 and 1.71 for predicting no change", "least_change_taken_as_resolved": "0.8 eV"}}, "failed": {"a barrier's change between two metals on one substrate": "an error of 0.44 eV, against a bar of 0.40 and 0.38 for predicting no change", "work of separation": "an error in a change of 1.04 J/m², against a bar of 0.45 and 0.54 for predicting no change"}}, "known_limit": "Against measurements of liquid metals on crystals with a gap, this method's works of separation did worse than predicting no change. They are those of ideal, clean faces, and can be many times the measured ones, above all on diamond, SiC and nitrides. Our DFT code often warns that a k-mesh, which is shifted off Γ, lacks the crystal's symmetry. For 107 bulk crystals with that warning, the HSE06 gaps were within 0.1 eV of VASP's. Its effect on the slabs is untested.", "warnings": ["Nothing tests how far the two crystals would react in time, or whether this interface could be grown. Other faces, endings or oxygen contents can give very different values."], "substrate": {"formula": "CuGaTe2", "space_group": "I-42d", "lattice_lengths_A": [6.003, 6.003, 11.971], "face": "(110)", "cells_in_the_ending": 1, "outer_planes_before_relaxing": "CuGaTe₂, CuGaTe₂ at 2.2 Å", "on_the_relaxed_bare_face": "each element's outermost atom lies at a depth of 0.0 Å for Te, 0.9 Å for Ga and 0.9 Å for Cu", "hse06_gap_eV": 1.2, "r2scan_rvv10_gap_without_spin_orbit_coupling_eV": 0.78, "spin_orbit_coupling_included": true, "bare_ionisation_energy_eV": 4.98, "bare_electron_affinity_eV": 3.78}, "film": {"formula": "ScAl3", "space_group": "Pm-3m", "lattice_lengths_A": [4.079, 4.079, 4.079], "face": "(110)", "cells_in_the_ending": 1, "outer_planes_before_relaxing": "ScAl, Al₂ at 1.4 Å, ScAl at 2.9 Å", "on_the_relaxed_bare_face": "each element's outermost atom lies at a depth of 0.0 Å for Sc and 0.0 Å for Al", "note": "The lattice lengths are the unstrained crystal's, and the bare levels the strained film's.", "bare_work_function_eV": 3.73}, "fit": "2 cells of ScAl₃(110) on 1 of CuGaTe₂(110), with [1-1-1] along [1-11], in 50.8 Å² and 76 atoms; the film is strained by +4.0% and +3.8% in the plane and −1.5% along its normal", "values": {"electron_barrier_eV": 0.82, "hole_barrier_eV": 0.38, "work_of_separation_J_per_m2": 1.54, "shortest_distance_across_A": 2.43, "interface_dipole_eV": -0.87}, "standard_errors": {}, "definitions": {"electron_barrier_eV": "The substrate's conduction edge less the Fermi level.", "hole_barrier_eV": "The Fermi level less the substrate's valence edge.", "work_of_separation_J_per_m2": "The energy to part the interface into two relaxed slabs, with the film still strained.", "shortest_distance_across_A": "The shortest distance between an atom of the substrate and one of the film.", "interface_dipole_eV": "How far joining raises the film's levels against the substrate's, from where a common vacuum level puts them."}, "search": ["the learned potential PET-MAD, with D3's dispersion, relaxed 32 placings of 2 pairs of endings, and has a work of separation of 1.68 J/m² for this one", "CuGaTe₂ ends, before relaxing and in one cell of its face, in CuGaTe₂, CuGaTe₂ at 2.2 Å", "ScAl₃ ends, before relaxing and in one cell of its face, in ScAl, Al₂ at 1.4 Å, ScAl at 2.9 Å"], "other_endings": ["in the same DFT with ScAl₃ ending in Al₂, ScAl at 1.4 Å, Al₂ at 2.9 Å, which ranks 0.43 J/m² behind: electron barrier 0.64 eV, hole barrier 0.56 eV, dipole −0.33 eV and work of separation 1.11 J/m², with a bare work function of 4.09 eV for ScAl₃ and Al–Cu nearest across (its joined cell's furthest atom, of Ga, moved 1.49 Å; less sure, for a rearranged joined cell and the start of a reaction or of mixing)"], "bonding": "shortest distance across 2.43 Å (Al–Cu, the film's atom first); contacts within 1.17 times their covalent radii and 0.7 Å of both atoms' shortest: Al–Cu 2.0 per nm² at 2.43 Å, Al–Ga 2.0 per nm² at 2.50 Å, Sc–Cu 2.0 per nm² at 2.82 Å, Sc–Ga 2.0 per nm² at 3.03 Å, Sc–Te 7.9 per nm² at 3.03–3.08 Å", "structure": {"cell_A": [[7.338, 0.0, 0.0], [-2.427, 6.925, 0.0], [0.0, 0.0, 48.0]], "symbols": "Te Cu Ga Te Te Cu Ga Te Te Cu Ga Te Te Cu Ga Te Te Cu Ga Te Te Cu Ga Te Te Cu Ga Te Te Cu Ga Te Te Cu Ga Te Te Cu Ga Te Te Cu Ga Te Al Al Sc Al Al Al Sc Al Al Al Sc Al Al Al Sc Al Al Al Sc Al Al Al Sc Al Al Al Sc Al Al Al Sc Al", "substrate_atoms": 44, "positions_from_the_learned_potential_A": [[-0.09, 2.7, 7.45], [2.1, 3.82, 8.14], [6.86, 0.21, 8.11], [2.34, 6.11, 7.17], [3.66, 2.52, 9.61], [1.43, 6.84, 9.46], [6.1, 3.53, 9.65], [-1.1, 6.15, 9.71], [2.49, 6.08, 11.7], [-0.0, 0.01, 11.76], [2.46, 3.44, 11.76], [-0.03, 2.58, 11.81], [-1.23, 6.02, 13.83], [-1.21, 3.46, 13.88], [3.67, -0.0, 13.88], [3.7, 2.64, 13.93], [0.04, 2.64, 15.96], [2.46, 3.46, 16.01], [0.0, 0.0, 16.01], [2.43, 6.02, 16.05], [3.65, 2.56, 18.08], [3.67, -0.0, 18.13], [-1.21, 3.46, 18.13], [-1.18, 6.1, 18.18], [2.49, 6.1, 20.2], [0.0, 0.0, 20.25], [2.46, 3.46, 20.25], [-0.02, 2.56, 20.3], [-1.23, 6.02, 22.32], [-1.21, 3.46, 22.37], [3.67, -0.0, 22.37], [3.7, 2.64, 22.42], [0.04, 2.63, 24.44], [2.45, 3.48, 24.47], [-2.42, 6.92, 24.51], [2.43, 6.02, 24.55], [3.65, 2.54, 26.52], [1.23, 6.91, 26.61], [6.13, 3.45, 26.61], [-1.19, 6.1, 26.71], [2.37, 6.09, 28.74], [4.92, 6.79, 28.84], [2.77, 3.4, 28.82], [0.03, 2.55, 28.76], [0.86, 1.94, 40.83], [3.45, 0.11, 40.83], [3.38, 2.76, 39.5], [0.94, 4.49, 39.75], [3.36, 0.17, 38.09], [0.93, 1.89, 38.09], [0.94, 4.49, 36.69], [3.38, 2.76, 36.66], [0.91, 1.9, 35.23], [3.39, 0.15, 35.22], [3.37, 2.76, 33.86], [0.94, 4.49, 33.82], [3.38, 0.14, 32.34], [0.93, 1.89, 32.4], [0.99, 4.49, 30.89], [3.45, 2.7, 31.12], [3.32, 5.41, 40.83], [5.9, 3.57, 40.83], [-1.51, 6.22, 39.5], [5.82, 1.03, 39.75], [5.82, 3.63, 38.09], [3.39, 5.35, 38.09], [5.82, 1.03, 36.69], [-1.51, 6.22, 36.66], [3.37, 5.36, 35.23], [5.84, 3.61, 35.22], [-1.5, 6.22, 33.85], [5.82, 1.03, 33.82], [5.86, 3.62, 32.34], [3.4, 5.35, 32.42], [5.88, 0.95, 30.9], [-1.48, 6.19, 30.99]], "relaxed_positions_A": [[-0.09, 2.7, 7.45], [2.1, 3.82, 8.14], [6.86, 0.21, 8.11], [2.34, 6.11, 7.17], [3.66, 2.52, 9.61], [1.43, 6.84, 9.46], [6.1, 3.53, 9.65], [-1.1, 6.15, 9.71], [2.49, 6.08, 11.7], [0.0, 0.01, 11.76], [2.46, 3.44, 11.76], [-0.03, 2.58, 11.81], [-1.23, 6.02, 13.83], [-1.21, 3.46, 13.88], [3.67, 0.0, 13.88], [3.7, 2.64, 13.93], [0.04, 2.64, 15.96], [2.46, 3.46, 16.01], [0.0, 0.0, 16.01], [2.43, 6.02, 16.05], [3.65, 2.56, 18.08], [3.67, 0.0, 18.13], [-1.21, 3.46, 18.13], [-1.18, 6.1, 18.18], [2.49, 6.1, 20.2], [0.0, 0.0, 20.25], [2.46, 3.46, 20.25], [-0.02, 2.56, 20.3], [-1.23, 6.02, 22.32], [-1.21, 3.46, 22.37], [3.67, 0.0, 22.37], [3.7, 2.64, 22.42], [0.04, 2.62, 24.43], [2.45, 3.46, 24.48], [-2.41, 6.91, 24.51], [2.45, 6.01, 24.52], [3.68, 2.53, 26.51], [1.26, 6.91, 26.59], [6.15, 3.43, 26.6], [-1.16, 6.07, 26.69], [2.41, 6.06, 28.71], [4.96, 6.75, 28.83], [2.81, 3.38, 28.82], [0.09, 2.51, 28.73], [0.83, 1.97, 40.88], [3.41, 0.14, 40.88], [3.34, 2.79, 39.55], [0.9, 4.52, 39.8], [3.33, 0.19, 38.14], [0.9, 1.92, 38.14], [0.9, 4.52, 36.74], [3.34, 2.78, 36.71], [0.85, 1.95, 35.24], [3.37, 0.16, 35.23], [3.33, 2.79, 33.9], [0.9, 4.51, 33.83], [3.33, 0.17, 32.35], [0.88, 1.92, 32.4], [0.94, 4.51, 30.91], [3.43, 2.72, 31.14], [3.28, 5.43, 40.88], [5.86, 3.6, 40.88], [-1.54, 6.25, 39.55], [5.78, 1.06, 39.8], [5.78, 3.66, 38.14], [3.35, 5.38, 38.14], [5.78, 1.06, 36.74], [-1.54, 6.25, 36.71], [3.31, 5.41, 35.24], [5.83, 3.62, 35.22], [-1.55, 6.25, 33.88], [5.78, 1.06, 33.83], [5.81, 3.65, 32.35], [3.34, 5.38, 32.42], [5.84, 0.99, 30.89], [-1.51, 6.22, 31.04]], "largest_force_eV_per_A": 0.011}, "run_times": ["structure search with the learned potential PET-MAD and D3 (76 atoms): 157 s on 16 vCPUs (AMD EPYC).", "r²SCAN+rVV10 potentials and edges of a bulk crystal in our DFT code (8 atoms): 8 s on 16 vCPUs (AMD EPYC).", "HSE06 band edges of a bulk crystal in our DFT code (8 atoms): 24 s on 16 vCPUs (Intel Xeon).", "r²SCAN+rVV10 relaxation of a slab in our DFT code, 5 runs (32 to 76 atoms): 17 to 92 s each on 16 vCPUs (AMD EPYC).", "r²SCAN+rVV10 single point of a slab in our DFT code, 5 runs (32 to 76 atoms): 22 to 283 s each on 16 vCPUs (AMD EPYC)."]}